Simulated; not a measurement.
{"series": "The 180° wall on (10-10), the zigzag inversion boundary IDB*, in AlN, with Ta in place of Al, with a charge of +2, at (0.333, 0.667, 0) of the non-polar parent's cell", "what_changes": "the cell's width", "about": "These values are gathered from the members' own records, and the series may have further members that aren't given here. A pair of members is compared in the methods that have both. The methods disagree on it if two put it in opposite orders, each by more than any stated margin, and it's otherwise too close to tell if one is within that margin. Signs are counted likewise. A percentage is null where the mean size is within the margin. Agreement between methods doesn't show that they're right.", "quantities": [{"quantity": "the defect's binding energy to the wall, in eV", "methods_and_checks": ["Plane-wave PAW DFT at 0 K in the DFT code. The structures are r²SCAN+rVV10's, and the other methods are single points on those, scaled to their own lattices. No measured binding energy was found. In cells of 1.5 to 2.25 times the area, those of 54 cases in wurtzites changed on average by 7% of their mean size (one more took another form), three in PbTiO₃ by 27% and nine in HfO₂ by 23%."], "members": [{"member": "one defect to 93 Å²", "r²SCAN+rVV10": 0.106, "r²SCAN": 0.106, "PBEsol": 0.114, "LDA": 0.112, "HSE06": 0.114}, {"member": "one defect to 185 Å²", "r²SCAN+rVV10": 0.107, "r²SCAN": 0.106, "PBEsol": 0.115, "LDA": 0.114, "HSE06": 0.114}], "agreement": {"margin": 0.02, "all methods": {"on_each_member's_sign": {"agree": 2, "disagree": 0}, "on_each_pair's_order": {"agree": 0, "disagree": 0, "too_close_to_tell": 1}}, "r²SCAN against r²SCAN+rVV10": {"on_each_member's_sign": {"agree": 2, "disagree": 0}, "on_each_pair's_order": {"agree": 0, "disagree": 0, "too_close_to_tell": 1}, "mean_difference": -0.0005, "mean_absolute_difference_as_percent_of_the_mean_size": 0.5, "mean_absolute_difference_in_changes_between_members_as_percent_of_their_mean_size": null}, "PBEsol against r²SCAN+rVV10": {"on_each_member's_sign": {"agree": 2, "disagree": 0}, "on_each_pair's_order": {"agree": 0, "disagree": 0, "too_close_to_tell": 1}, "mean_difference": 0.008, "mean_absolute_difference_as_percent_of_the_mean_size": 7.5, "mean_absolute_difference_in_changes_between_members_as_percent_of_their_mean_size": null}, "LDA against r²SCAN+rVV10": {"on_each_member's_sign": {"agree": 2, "disagree": 0}, "on_each_pair's_order": {"agree": 0, "disagree": 0, "too_close_to_tell": 1}, "mean_difference": 0.0065, "mean_absolute_difference_as_percent_of_the_mean_size": 6.1, "mean_absolute_difference_in_changes_between_members_as_percent_of_their_mean_size": null}, "HSE06 against r²SCAN+rVV10": {"on_each_member's_sign": {"agree": 2, "disagree": 0}, "on_each_pair's_order": {"agree": 0, "disagree": 0, "too_close_to_tell": 1}, "mean_difference": 0.0075, "mean_absolute_difference_as_percent_of_the_mean_size": 7.0, "mean_absolute_difference_in_changes_between_members_as_percent_of_their_mean_size": null}}}, {"quantity": "the barrier of the step through the defect, as the mean of its two directions, less the clean wall's, in eV", "methods_and_checks": ["Plane-wave PAW DFT at 0 K in the DFT code. The structures are r²SCAN+rVV10's, and the other methods are single points on those, scaled to their own lattices. These barriers are for a periodic cell, and none has been checked against a measurement. In AlN eight defects' effects on one changed by 100% of their mean size, on average, in a cell of twice the area. The wall was held flat, so that all the rows of atoms in one plane reverse together. A wall that moves row by row meets lower barriers."], "members": [{"member": "one defect to 93 Å²", "r²SCAN+rVV10": -0.402, "r²SCAN": -0.396, "PBEsol": -0.386, "LDA": -0.418, "HSE06": -0.414}, {"member": "one defect to 185 Å²", "r²SCAN+rVV10": -0.781, "r²SCAN": -0.777, "PBEsol": -0.749, "LDA": -0.782, "HSE06": -0.806}], "agreement": {"margin": 0.02, "all methods": {"on_each_member's_sign": {"agree": 2, "disagree": 0}, "on_each_pair's_order": {"agree": 1, "disagree": 0}}, "r²SCAN against r²SCAN+rVV10": {"on_each_member's_sign": {"agree": 2, "disagree": 0}, "on_each_pair's_order": {"agree": 1, "disagree": 0}, "mean_difference": 0.005, "mean_absolute_difference_as_percent_of_the_mean_size": 0.8, "mean_absolute_difference_in_changes_between_members_as_percent_of_their_mean_size": 0.5}, "PBEsol against r²SCAN+rVV10": {"on_each_member's_sign": {"agree": 2, "disagree": 0}, "on_each_pair's_order": {"agree": 1, "disagree": 0}, "mean_difference": 0.024, "mean_absolute_difference_as_percent_of_the_mean_size": 4.1, "mean_absolute_difference_in_changes_between_members_as_percent_of_their_mean_size": 4.2}, "LDA against r²SCAN+rVV10": {"on_each_member's_sign": {"agree": 2, "disagree": 0}, "on_each_pair's_order": {"agree": 1, "disagree": 0}, "mean_difference": -0.0085, "mean_absolute_difference_as_percent_of_the_mean_size": 1.4, "mean_absolute_difference_in_changes_between_members_as_percent_of_their_mean_size": 4.0}, "HSE06 against r²SCAN+rVV10": {"on_each_member's_sign": {"agree": 2, "disagree": 0}, "on_each_pair's_order": {"agree": 1, "disagree": 0}, "mean_difference": -0.0185, "mean_absolute_difference_as_percent_of_the_mean_size": 3.1, "mean_absolute_difference_in_changes_between_members_as_percent_of_their_mean_size": 3.4}}}, {"quantity": "the highest climb to pass the defect, in the harder direction, less the clean wall's barrier, in eV", "methods_and_checks": ["Plane-wave PAW DFT at 0 K in the DFT code. The structures are r²SCAN+rVV10's, and the other methods are single points on those, scaled to their own lattices. These barriers are for a periodic cell, and none has been checked against a measurement. In AlN eight defects' effects on one changed by 100% of their mean size, on average, in a cell of twice the area. The wall was held flat, so that all the rows of atoms in one plane reverse together. A wall that moves row by row meets lower barriers."], "members": [{"member": "one defect to 93 Å²", "r²SCAN+rVV10": 0.215, "r²SCAN": 0.214, "PBEsol": 0.207, "LDA": 0.206, "HSE06": 0.217}, {"member": "one defect to 185 Å²", "r²SCAN+rVV10": 0.107, "r²SCAN": 0.106, "PBEsol": 0.115, "LDA": 0.114, "HSE06": 0.114}], "agreement": {"margin": 0.02, "all methods": {"on_each_member's_sign": {"agree": 2, "disagree": 0}, "on_each_pair's_order": {"agree": 1, "disagree": 0}}, "r²SCAN against r²SCAN+rVV10": {"on_each_member's_sign": {"agree": 2, "disagree": 0}, "on_each_pair's_order": {"agree": 1, "disagree": 0}, "mean_difference": -0.001, "mean_absolute_difference_as_percent_of_the_mean_size": 0.6, "mean_absolute_difference_in_changes_between_members_as_percent_of_their_mean_size": 0.0}, "PBEsol against r²SCAN+rVV10": {"on_each_member's_sign": {"agree": 2, "disagree": 0}, "on_each_pair's_order": {"agree": 1, "disagree": 0}, "mean_difference": 0.0, "mean_absolute_difference_as_percent_of_the_mean_size": 5.0, "mean_absolute_difference_in_changes_between_members_as_percent_of_their_mean_size": 14.8}, "LDA against r²SCAN+rVV10": {"on_each_member's_sign": {"agree": 2, "disagree": 0}, "on_each_pair's_order": {"agree": 1, "disagree": 0}, "mean_difference": -0.001, "mean_absolute_difference_as_percent_of_the_mean_size": 5.0, "mean_absolute_difference_in_changes_between_members_as_percent_of_their_mean_size": 14.8}, "HSE06 against r²SCAN+rVV10": {"on_each_member's_sign": {"agree": 2, "disagree": 0}, "on_each_pair's_order": {"agree": 1, "disagree": 0}, "mean_difference": 0.0045, "mean_absolute_difference_as_percent_of_the_mean_size": 2.8, "mean_absolute_difference_in_changes_between_members_as_percent_of_their_mean_size": 4.6}}}]}